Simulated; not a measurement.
{"series": "Pairs of a vacancy of N with a defect on a site of Al in wurtzite AlN, at the charge +1", "what_changes": "the partner", "about": "These values are gathered from the members' own records, and the series may have further members that aren't given here. A pair of members is compared in the methods that have both. The methods disagree on it if two put it in opposite orders, each by more than any stated margin, and it's otherwise too close to tell if one is within that margin. Signs are counted likewise. A percentage is null where the mean size is within the margin. Agreement between methods doesn't show that they're right.", "quantities": [{"quantity": "the relaxation volume with the Fermi level tied to the conduction band's edge, in Å³", "methods_and_checks": ["Plane-wave PAW DFT, from supercells' stresses, with each method on its own lattice. Against measurements, and as a share of their mean size, HSE06 missed the volumes of 12 dopants in Si, Ge, GaAs and diamond by 20% on average, the pressure shifts of 16 levels in Si, Ge, GaAs and InP by 19%, and the traceless dipoles of 6 defects in Si and diamond by 26%, with every clear sign right. Most of those levels' shifts are largely the band's own. No other host was checked, and so no oxide or nitride."], "members": [{"member": "B on a site of Al", "HSE06": -1.5, "DD-r²SCAN": -1.3, "r²SCAN": -1.5}, {"member": "Be on a site of Al", "HSE06": 5.9, "DD-r²SCAN": 6.0, "r²SCAN": 5.7}, {"member": "Ca on a site of Al", "HSE06": 18.2, "DD-r²SCAN": 18.1, "r²SCAN": 18.0}, {"member": "Ga on a site of Al", "HSE06": 7.8, "DD-r²SCAN": 7.7, "r²SCAN": 7.6}, {"member": "Ge on a site of Al", "HSE06": 7.9, "DD-r²SCAN": 7.9, "r²SCAN": 8.0}, {"member": "Hf on a site of Al", "HSE06": 12.4, "DD-r²SCAN": 12.5, "r²SCAN": 12.2}, {"member": "Li on a site of Al", "HSE06": 15.2, "DD-r²SCAN": 15.0, "r²SCAN": 15.0}, {"member": "Mg on a site of Al", "HSE06": 13.7, "DD-r²SCAN": 13.6, "r²SCAN": 13.5}, {"member": "Sc on a site of Al", "HSE06": 11.5, "DD-r²SCAN": 11.6, "r²SCAN": 11.4}, {"member": "Si on a site of Al", "HSE06": 4.5, "DD-r²SCAN": 4.6, "r²SCAN": 4.5}, {"member": "Y on a site of Al", "HSE06": 16.1, "DD-r²SCAN": 16.3, "r²SCAN": 16.2}, {"member": "Zn on a site of Al", "HSE06": 12.7, "DD-r²SCAN": 12.5, "r²SCAN": 12.2}, {"member": "Zr on a site of Al", "HSE06": 12.6, "DD-r²SCAN": 12.8, "r²SCAN": 12.7}], "agreement": {"margin": 0.7, "all methods": {"on_each_member's_sign": {"agree": 13, "disagree": 0}, "on_each_pair's_order": {"agree": 74, "disagree": 0, "too_close_to_tell": 4}}, "DD-r²SCAN against HSE06": {"on_each_member's_sign": {"agree": 13, "disagree": 0}, "on_each_pair's_order": {"agree": 74, "disagree": 0, "too_close_to_tell": 4}, "mean_difference": 0.0231, "mean_absolute_difference_as_percent_of_the_mean_size": 1.2, "mean_absolute_difference_in_changes_between_members_as_percent_of_their_mean_size": 2.8}, "r²SCAN against HSE06": {"on_each_member's_sign": {"agree": 13, "disagree": 0}, "on_each_pair's_order": {"agree": 74, "disagree": 0, "too_close_to_tell": 4}, "mean_difference": -0.115, "mean_absolute_difference_as_percent_of_the_mean_size": 1.5, "mean_absolute_difference_in_changes_between_members_as_percent_of_their_mean_size": 3.1}}}]}